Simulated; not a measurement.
{"material": "amorphous Al₆₉Si₁₈Sc₁₃ oxide", "family": "silicate, aluminate and oxynitride glasses", "design": {"Al": 69, "Mg": 0, "Sr": 0, "La": 0, "Y": 0, "Sc": 13, "Ta": 0, "Ti": 0, "nitrogen": 0}, "nominal_atomic_percent": {"Al": 26.64, "Si": 6.95, "Sc": 5.02, "O": 61.39}, "method": "One small cell of this glass, which a learned potential quenched from the melt. r²SCAN in the DFT code relaxed the atoms without spin, in a cell whose volume the potential had set, and HSE06 was run on the result. A gap lies between a cell's highest filled and lowest empty levels at Γ, so tail and defect states count. The formation energy is from the elements' crystals and O₂ and N₂ molecules, with no correction. The quench is many orders of magnitude faster than any real melt's, and the glass has no hydrogen or pores, so a deposited film may be denser or lighter. This composition may crystallise or unmix when it is really melted.", "check_against_measurements": "None of these values has been checked against measurements.", "atoms_in_the_cell": {"Al": 22, "O": 51, "Sc": 4, "Si": 6}, "shows_crystalline_order": false, "formation_energy_ev_per_atom": -3.156, "r2scan_gap_ev": 4.509, "hse06_gap_ev": 5.683, "relaxation": {"converged": true, "steps": 5, "energy_change_ev": -0.058, "largest_force_left_ev_per_angstrom": 0.064}, "structure_from_the_learned_potential": {"cubic_cell_side_angstrom": 10.028, "positions_angstrom": {"Al": [[1.206, 7.517, 4.489], [7.08, 9.533, 1.582], [0.237, 3.301, 5.818], [7.781, 0.372, 7.415], [4.671, 3.39, 7.368], [3.148, 9.161, 2.395], [9.64, 2.777, 8.981], [9.647, 2.483, 2.165], [2.988, 9.078, 9.234], [6.459, 9.425, 4.671], [0.95, 0.668, 7.004], [2.207, 3.648, 8.335], [8.728, 7.112, 5.07], [5.181, 1.403, 2.439], [2.398, 4.574, 5.226], [7.156, 4.717, 8.868], [2.408, 1.742, 0.873], [5.098, 6.979, 0.705], [7.245, 2.075, 10.012], [5.35, 8.245, 7.884], [2.07, 6.156, 0.012], [4.647, 3.932, 0.534]], "O": [[4.449, 7.905, 9.399], [1.795, 8.881, 3.531], [8.983, 7.267, 8.967], [1.56, 3.057, 4.672], [4.931, 9.521, 5.453], [3.155, 4.057, 6.751], [8.693, 1.409, 3.192], [1.383, 5.899, 1.674], [9.807, 6.658, 3.642], [3.995, 9.462, 7.747], [3.998, 7.638, 2.099], [0.674, 2.522, 7.42], [8.862, 4.378, 8.589], [9.645, 4.164, 2.601], [3.769, 4.267, 4.015], [1.425, 2.712, 9.716], [8.641, 2.936, 5.396], [6.109, 5.081, 4.758], [6.341, 3.587, 9.962], [8.571, 8.979, 0.697], [8.761, 6.273, 1.291], [3.976, 2.508, 1.367], [1.217, 1.722, 2.179], [6.703, 6.249, 9.622], [6.295, 0.96, 0.891], [3.714, 0.628, 3.165], [2.408, 6.254, 4.479], [2.915, 9.995, 0.782], [5.513, 6.899, 6.765], [5.881, 2.694, 3.412], [6.144, 4.458, 7.345], [1.469, 5.223, 8.716], [7.44, 8.048, 4.559], [4.883, 1.789, 6.788], [7.534, 0.577, 5.597], [6.577, 7.877, 1.216], [2.533, 0.663, 6.03], [5.284, 4.962, 2.153], [8.902, 2.352, 0.574], [0.736, 4.932, 6.091], [3.917, 3.445, 8.96], [0.148, 0.868, 5.285], [7.939, 1.841, 8.404], [6.75, 9.211, 8.05], [0.181, 7.611, 5.937], [6.261, 10.008, 3.053], [8.035, 5.982, 6.284], [1.647, 0.083, 8.551], [1.733, 7.8, 9.598], [3.728, 5.591, 0.477], [9.448, 9.907, 7.579]], "Sc": [[9.879, 5.968, 7.56], [1.907, 1.148, 4.059], [3.299, 5.842, 2.694], [0.035, 8.973, 9.249]], "Si": [[4.105, 0.425, 6.451], [9.866, 5.699, 2.286], [6.413, 5.701, 6.219], [7.944, 7.287, 0.29], [5.361, 4.182, 3.618], [8.691, 1.448, 4.79]]}}, "structure_relaxed_by_dft": {"cubic_cell_side_angstrom": 10.028, "positions_angstrom": {"Al": [[1.194, 7.518, 4.463], [7.083, 9.523, 1.593], [0.231, 3.306, 5.823], [7.783, 0.366, 7.418], [4.675, 3.393, 7.365], [3.14, 9.168, 2.399], [9.641, 2.774, 8.975], [9.646, 2.473, 2.169], [2.995, 9.091, 9.228], [6.461, 9.409, 4.674], [0.953, 0.67, 7.014], [2.21, 3.651, 8.325], [8.722, 7.106, 5.064], [5.175, 1.405, 2.441], [2.396, 4.574, 5.217], [7.156, 4.715, 8.872], [2.409, 1.743, 0.888], [5.087, 6.983, 0.731], [7.243, 2.064, 10.01], [5.358, 8.236, 7.894], [2.068, 6.164, 0.0], [4.64, 3.935, 0.53]], "O": [[4.461, 7.91, 9.415], [1.786, 8.888, 3.527], [8.998, 7.27, 8.966], [1.549, 3.057, 4.675], [4.938, 9.523, 5.456], [3.155, 4.042, 6.739], [8.697, 1.4, 3.2], [1.373, 5.898, 1.657], [9.793, 6.641, 3.636], [4.006, 9.458, 7.752], [3.99, 7.64, 2.112], [0.684, 2.531, 7.423], [8.861, 4.383, 8.589], [9.64, 4.158, 2.593], [3.78, 4.283, 4.013], [1.435, 2.726, 9.728], [8.643, 2.924, 5.405], [6.111, 5.082, 4.756], [6.347, 3.592, 9.974], [8.565, 8.973, 0.701], [8.739, 6.271, 1.283], [3.976, 2.519, 1.373], [1.216, 1.713, 2.189], [6.716, 6.27, 9.581], [6.294, 0.949, 0.887], [3.695, 0.645, 3.16], [2.379, 6.237, 4.444], [2.937, 10.002, 0.781], [5.508, 6.901, 6.756], [5.887, 2.71, 3.393], [6.149, 4.466, 7.347], [1.471, 5.231, 8.701], [7.418, 8.015, 4.539], [4.899, 1.788, 6.803], [7.555, 0.548, 5.591], [6.578, 7.861, 1.227], [2.548, 0.688, 6.046], [5.268, 4.989, 2.155], [8.909, 2.332, 0.566], [0.733, 4.938, 6.104], [3.917, 3.448, 8.956], [0.158, 0.855, 5.298], [7.928, 1.847, 8.401], [6.758, 9.199, 8.04], [0.179, 7.607, 5.92], [6.24, 9.994, 3.054], [8.033, 5.994, 6.295], [1.647, 0.081, 8.558], [1.754, 7.811, 9.593], [3.727, 5.591, 0.471], [9.455, 9.924, 7.614]], "Sc": [[9.88, 5.975, 7.561], [1.902, 1.138, 4.074], [3.283, 5.831, 2.685], [0.042, 8.982, 9.274]], "Si": [[4.112, 0.422, 6.461], [9.854, 5.697, 2.277], [6.417, 5.708, 6.218], [7.944, 7.299, 0.279], [5.363, 4.19, 3.611], [8.705, 1.435, 4.802]]}}, "run_times": ["a learned potential's quench at 7 K/ps in LAMMPS, 4 melts to a run, 4 runs (396 to 399 atoms): 4,902 to 4,999 s each on 4 vCPUs (AMD EPYC).", "a learned potential's quench of 6 small cells in LAMMPS (83 atoms): 186 s on 4 vCPUs (AMD EPYC).", "r²SCAN relaxation, 6 runs (80 to 83 atoms): 28 to 82 s each on 16 vCPUs (Intel Xeon).", "r²SCAN single point, 6 runs (80 to 83 atoms): 7 to 19 s each on 16 vCPUs (Intel Xeon).", "HSE06 single point, 6 runs (80 to 83 atoms): 24 to 33 s each on 16 vCPUs (Intel Xeon)."]}